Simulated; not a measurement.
{"material": "Pnma BaCu₂S₂(001) on P-42₁m BaTe₃(101)", "family": "junctions of semiconductors and insulators", "design": {"substrate": "BaTe3", "film": "BaCu2S2", "fit": 1}, "method": "One abrupt interface between two stoichiometric slabs in vacuum, at 0 K, with the film strained to the substrate. Indices are on the axes of each space group's standard setting. Each crystal was relaxed beforehand in r²SCAN+rVV10 in VASP. The learned potential PET-MAD ranked its faces and endings, and with D3 chose the arrangement, and but for magnetic metals and some other magnets set the film's thinning and inner displacements and each slab's far face, which DFT holds as they are. r²SCAN+rVV10 in our DFT code (PAW, 480 eV, dipole correction) relaxed up to 6 Å on each side of the interface, and the same atoms of each slab alone, for up to three pairs of endings. The values are those of the pair with the highest work of separation less the cost of its two cuts, which is the potential's less what the bare slabs gain in DFT. Band edges are those of the unstrained bulk crystals in HSE06, plus any spin–orbit shift from r²SCAN in VASP, lined up by the atoms' potentials in each slab's middle, and followed to the interface along any field there.", "check_against_measurements": {"summary": "The valence offsets were compared with published measurements on 103 pairs, whatever face was measured, and the conduction offsets on 40, many of them derived from measured gaps. They were 0.91 and 0.93 eV off (root mean square). Half of the valence offsets were within 0.38 eV, but 19 missed by over 1 eV, and the worst by 3.9 eV. Sorted afterwards, those with a face that is said to be made neutral by a partly filled plane, or with a warning of a field, did no better than predicting no change, and those with a gap of over 6 eV were about 1.2 eV off. The work and the dipole are unchecked. About a fifth of the library was added after this comparison: most of its magnets, ordered alloys and semimetals, every crystal of over 24 atoms, and those with Pr, Nd or a noble gas.", "properties": {"valence offset": {"bar": "missed, with a mean error in a change of 0.92 eV, against a bar of 0.35 and 1.76 for predicting no change", "least_change_taken_as_resolved": "0.95 eV"}, "conduction offset": {"bar": "missed, with a mean error in a change of 0.70 eV, against a bar of 0.35 and 1.42 for predicting no change", "least_change_taken_as_resolved": "0.95 eV"}}}, "warnings": ["Nothing tests how far the two crystals would react in time, or whether this interface could be grown. Other faces, endings or oxygen contents can give very different values."], "caution": "Some of these results are doubtful; see the notes after them.", "substrate": {"formula": "BaTe3", "space_group": "P-42_1m", "lattice_lengths_A": [7.971, 7.971, 4.426], "face": "(101)", "cells_in_the_ending": 1, "outer_planes_before_relaxing": "Te, Ba at 0.8 Å, Te at 1.2 Å, Te at 1.6 Å", "on_the_relaxed_bare_face": "each element's outermost atom lies at a depth of 0.0 Å for Te and 1.1 Å for Ba", "hse06_gap_eV": 1.38, "r2scan_rvv10_gap_without_spin_orbit_coupling_eV": 1.07, "spin_orbit_coupling_included": true, "bare_ionisation_energy_eV": 5.1, "bare_electron_affinity_eV": 3.71}, "film": {"formula": "BaCu2S2", "space_group": "Pnma", "lattice_lengths_A": [9.189, 4.003, 10.32], "face": "(001)", "cells_in_the_ending": 1, "outer_planes_before_relaxing": "Cu, CuS at 0.7 Å, CuS at 1.6 Å, Cu at 2.3 Å", "on_the_relaxed_bare_face": "each element's outermost atom lies at a depth of 0.0 Å for S, 0.7 Å for Cu and 4.0 Å for Ba", "note": "The lattice lengths are the unstrained crystal's, and the bare levels the strained film's.", "hse06_gap_eV": 2.03, "r2scan_rvv10_gap_without_spin_orbit_coupling_eV": 1.29, "spin_orbit_coupling_included": true, "bare_ionisation_energy_eV": 5.47, "bare_electron_affinity_eV": 3.44}, "fit": "2 cells of BaCu₂S₂(001) on 1 of BaTe₃(101), with [010] along [010], in 72.7 Å² and 148 atoms; the film is strained by −0.4% and −0.8% in the plane and +0.9% along its normal", "values": {"valence_offset_eV": 0.46, "conduction_offset_eV": 1.11, "work_of_separation_J_per_m2": 1.02, "shortest_distance_across_A": 2.5, "interface_dipole_eV": 0.83, "alignment": "staggered (type II), with the lower conduction edge in BaTe₃ and the higher valence edge in BaCu₂S₂"}, "standard_errors": {}, "definitions": {"valence_offset_eV": "The film's valence edge less the substrate's.", "conduction_offset_eV": "The film's conduction edge less the substrate's.", "work_of_separation_J_per_m2": "The energy to part the interface into two relaxed slabs, with the film still strained.", "shortest_distance_across_A": "The shortest distance between an atom of the substrate and one of the film.", "interface_dipole_eV": "How far joining raises the film's levels against the substrate's, from where a common vacuum level puts them."}, "search": ["the learned potential PET-MAD, with D3's dispersion, relaxed 48 placings of 3 pairs of endings, and has a work of separation of 1.09 J/m² for this one", "BaTe₃ ends, before relaxing and in one cell of its face, in Te, Ba at 0.8 Å, Te at 1.2 Å, Te at 1.6 Å", "BaCu₂S₂ ends, before relaxing and in one cell of its face, in Cu, CuS at 0.7 Å, CuS at 1.6 Å, Cu at 2.3 Å"], "other_endings": ["in the same DFT with BaCu₂S₂ ending in BaS, Cu at 0.7 Å, CuS at 1.4 Å, CuS at 2.3 Å, which ranks 0.08 J/m² behind: valence offset +0.64 eV, conduction offset +1.29 eV, dipole −0.98 eV and work of separation 0.96 J/m², with a bare ionisation energy of 3.48 eV for BaCu₂S₂ and Cu–Te nearest across (its joined cell's furthest atom, of Cu, moved 1.12 Å; less sure, for charge in r²SCAN's own bands)", "in the same DFT with BaCu₂S₂ ending in BaS, BaS at 1.7 Å, Cu at 2.3 Å, CuS at 3.0 Å, which ranks 0.21 J/m² behind: valence offset +0.85 eV, conduction offset +1.50 eV, dipole −1.12 eV and work of separation 0.86 J/m², with a bare ionisation energy of 3.13 eV for BaCu₂S₂ and S–Ba nearest across (its joined cell's furthest atom, of Ba, moved 0.24 Å; less sure, for a field in a slab and charge in r²SCAN's own bands)"], "bonding": "shortest distance across 2.50 Å (Cu–Te, the film's atom first); contacts within 1.17 times their covalent radii and 0.7 Å of both atoms' shortest: Cu–Te 9.6 per nm² at 2.50–3.15 Å, S–Ba 4.1 per nm² at 3.15–3.26 Å, Cu–Ba 1.4 per nm² at 3.37 Å", "structure": {"cell_A": [[7.971, 0.0, 0.0], [0.0, 9.117, 0.0], [0.0, 0.0, 64.0]], "symbols": "Te Ba Te Te Te Te Ba Te Te Ba Te Te Te Te Ba Te Te Ba Te Te Te Te Ba Te Te Ba Te Te Te Te Ba Te Te Ba Te Te Te Te Ba Te Te Ba Te Te Te Te Ba Te S Ba Ba S Cu Cu S S Cu Cu S Ba Ba S Cu Cu S S Cu Cu S Ba Ba S Cu Cu S S Cu Cu S Ba Ba S Cu Cu S S Cu Cu S Ba Ba S Cu Cu S S Cu Cu S Ba Ba S Cu Cu S S Cu Cu S Ba Ba S Cu Cu S S Cu Cu S Ba Ba S Cu Cu S S Cu Cu S Ba Ba S Cu Cu S S Cu Cu S Ba Ba S Cu Cu S S Cu Cu", "substrate_atoms": 48, "positions_from_the_learned_potential_A": [[5.62, 1.04, 7.5], [4.07, 7.28, 8.68], [0.13, 6.87, 8.98], [2.45, 4.04, 9.04], [6.36, 4.74, 9.46], [4.15, 1.9, 9.7], [7.95, 1.72, 10.23], [1.68, 7.64, 11.18], [5.69, 8.21, 11.56], [3.98, 5.02, 12.24], [0.01, 4.83, 12.71], [2.38, 1.94, 13.02], [6.37, 2.65, 13.38], [3.99, 8.86, 13.7], [0.0, 8.6, 14.17], [1.6, 5.44, 14.93], [5.59, 6.11, 15.34], [3.99, 2.96, 16.1], [0.0, 2.7, 16.57], [2.38, 8.91, 16.89], [6.37, 0.5, 17.25], [3.99, 6.71, 17.57], [0.0, 6.45, 18.04], [1.6, 3.3, 18.8], [5.59, 3.97, 19.21], [3.99, 0.81, 19.97], [0.0, 0.55, 20.44], [2.38, 6.76, 20.76], [6.37, 7.46, 21.12], [3.99, 4.56, 21.44], [0.0, 4.3, 21.91], [1.6, 1.15, 22.67], [5.59, 1.82, 23.08], [3.99, 7.78, 23.84], [0.0, 7.52, 24.31], [2.38, 4.62, 24.63], [6.36, 5.3, 25.03], [3.95, 2.39, 25.27], [7.94, 2.04, 25.74], [1.56, 8.13, 26.59], [5.56, 8.73, 27.12], [3.85, 5.63, 27.67], [7.93, 5.37, 27.87], [2.16, 2.58, 28.46], [6.18, 3.25, 28.51], [3.87, 0.43, 29.17], [7.84, 0.32, 30.12], [1.62, 6.3, 30.33], [7.85, 1.63, 56.5], [5.86, 8.47, 56.37], [5.85, 3.64, 55.12], [7.85, 6.22, 54.98], [7.85, 1.06, 54.28], [5.85, 6.82, 53.65], [5.86, 0.07, 53.53], [7.85, 3.0, 52.78], [7.85, 5.38, 52.76], [5.85, 2.15, 51.97], [5.85, 5.94, 51.44], [7.85, 8.49, 51.33], [7.85, 3.97, 49.84], [5.86, 1.41, 49.74], [5.85, 6.69, 49.2], [7.85, 0.77, 48.46], [7.85, 7.53, 48.43], [5.85, 4.65, 47.57], [5.85, 2.3, 47.55], [7.85, 5.51, 46.8], [7.85, 1.66, 46.26], [5.85, 8.23, 46.16], [5.85, 3.66, 44.64], [7.84, 6.22, 44.54], [7.85, 0.95, 43.99], [5.85, 6.86, 43.25], [5.85, 0.1, 43.23], [7.85, 2.98, 42.36], [7.85, 5.33, 42.34], [5.85, 2.12, 41.59], [5.85, 5.97, 41.05], [7.85, 8.52, 40.95], [7.85, 3.97, 39.43], [5.86, 1.41, 39.33], [5.85, 6.69, 38.79], [7.85, 0.77, 38.04], [7.85, 7.53, 38.02], [5.85, 4.65, 37.16], [5.85, 2.3, 37.13], [7.85, 5.42, 36.31], [7.84, 1.63, 35.84], [5.84, 8.31, 35.73], [5.83, 3.57, 34.23], [7.84, 6.17, 34.14], [7.82, 0.97, 33.41], [5.87, 6.82, 33.11], [5.95, 9.03, 32.61], [7.89, 2.96, 31.95], [0.13, 5.2, 32.11], [5.94, 3.44, 30.99], [3.86, 1.63, 56.5], [1.87, 8.47, 56.37], [1.87, 3.64, 55.12], [3.86, 6.22, 54.98], [3.86, 1.06, 54.28], [1.87, 6.82, 53.65], [1.87, 0.07, 53.53], [3.86, 3.0, 52.78], [3.86, 5.38, 52.76], [1.87, 2.15, 51.97], [1.87, 5.94, 51.44], [3.86, 8.49, 51.33], [3.86, 3.97, 49.84], [1.87, 1.41, 49.74], [1.87, 6.69, 49.2], [3.86, 0.77, 48.46], [3.86, 7.53, 48.43], [1.87, 4.65, 47.57], [1.87, 2.3, 47.55], [3.86, 5.51, 46.8], [3.86, 1.66, 46.26], [1.87, 8.23, 46.16], [1.87, 3.66, 44.64], [3.86, 6.22, 44.54], [3.86, 0.95, 43.99], [1.87, 6.86, 43.25], [1.87, 0.1, 43.23], [3.86, 2.98, 42.36], [3.86, 5.33, 42.34], [1.87, 2.12, 41.59], [1.87, 5.97, 41.05], [3.86, 8.52, 40.95], [3.86, 3.97, 39.43], [1.87, 1.41, 39.33], [1.87, 6.69, 38.79], [3.86, 0.77, 38.04], [3.86, 7.53, 38.02], [1.87, 4.65, 37.16], [1.87, 2.3, 37.13], [3.86, 5.46, 36.31], [3.88, 1.65, 35.95], [1.89, 8.28, 35.71], [1.95, 3.44, 34.25], [3.86, 6.21, 34.09], [3.94, 0.85, 32.44], [1.79, 6.97, 32.9], [1.85, 0.1, 32.71], [3.93, 3.11, 31.85], [3.43, 5.31, 32.04], [1.89, 3.57, 30.84]], "relaxed_positions_A": [[5.62, 1.04, 7.5], [4.07, 7.28, 8.68], [0.13, 6.87, 8.98], [2.45, 4.04, 9.04], [6.36, 4.74, 9.46], [4.15, 1.9, 9.7], [7.95, 1.72, 10.23], [1.68, 7.64, 11.18], [5.69, 8.21, 11.56], [3.98, 5.02, 12.24], [0.01, 4.83, 12.71], [2.38, 1.94, 13.02], [6.37, 2.65, 13.38], [3.99, 8.86, 13.7], [0.0, 8.6, 14.17], [1.6, 5.44, 14.93], [5.59, 6.11, 15.34], [3.99, 2.96, 16.1], [0.0, 2.7, 16.57], [2.38, 8.91, 16.89], [6.37, 0.5, 17.25], [3.99, 6.71, 17.57], [0.0, 6.45, 18.04], [1.6, 3.3, 18.8], [5.59, 3.97, 19.21], [3.99, 0.81, 19.97], [0.0, 0.55, 20.44], [2.38, 6.76, 20.76], [6.37, 7.46, 21.12], [3.99, 4.56, 21.44], [0.0, 4.3, 21.91], [1.6, 1.15, 22.67], [5.59, 1.82, 23.08], [3.99, 7.78, 23.84], [0.0, 7.52, 24.31], [2.38, 4.62, 24.63], [6.35, 5.32, 24.98], [3.95, 2.39, 25.28], [7.95, 2.07, 25.77], [1.56, 8.13, 26.57], [5.54, 8.75, 27.11], [3.87, 5.61, 27.69], [7.94, 5.38, 27.9], [2.23, 2.54, 28.49], [6.22, 3.28, 28.56], [3.92, 0.4, 29.25], [7.84, 0.32, 30.12], [1.6, 6.28, 30.35], [7.85, 1.56, 56.52], [5.87, 8.41, 56.39], [5.86, 3.57, 55.15], [7.86, 6.15, 55.0], [7.86, 0.99, 54.3], [5.86, 6.76, 53.68], [5.86, -0.0, 53.55], [7.85, 2.93, 52.8], [7.85, 5.31, 52.78], [5.86, 2.08, 51.99], [5.86, 5.87, 51.47], [7.85, 8.42, 51.35], [7.85, 3.9, 49.86], [5.86, 1.34, 49.76], [5.86, 6.62, 49.22], [7.86, 0.7, 48.48], [7.85, 7.46, 48.45], [5.86, 4.58, 47.59], [5.86, 2.24, 47.57], [7.85, 5.44, 46.82], [7.85, 1.59, 46.28], [5.86, 8.16, 46.18], [5.86, 3.6, 44.66], [7.85, 6.15, 44.56], [7.85, 0.88, 44.01], [5.86, 6.79, 43.27], [5.86, 0.03, 43.25], [7.85, 2.91, 42.38], [7.85, 5.26, 42.36], [5.86, 2.05, 41.61], [5.86, 5.9, 41.07], [7.85, 8.45, 40.97], [7.85, 3.9, 39.45], [5.86, 1.34, 39.35], [5.86, 6.62, 38.81], [7.86, 0.7, 38.06], [7.85, 7.46, 38.04], [5.86, 4.58, 37.18], [5.86, 2.24, 37.16], [7.86, 5.46, 36.39], [7.85, 1.59, 35.85], [5.84, 8.26, 35.75], [5.85, 3.54, 34.27], [7.83, 6.13, 34.17], [7.84, 0.92, 33.44], [5.86, 6.77, 33.08], [5.96, 8.99, 32.62], [7.91, 2.93, 31.95], [0.1, 5.18, 32.1], [5.95, 3.48, 31.04], [3.87, 1.56, 56.52], [1.88, 8.41, 56.39], [1.87, 3.57, 55.15], [3.87, 6.15, 55.0], [3.87, 0.99, 54.3], [1.87, 6.76, 53.68], [1.88, -0.0, 53.55], [3.87, 2.93, 52.8], [3.87, 5.31, 52.78], [1.88, 2.08, 51.99], [1.88, 5.87, 51.47], [3.87, 8.42, 51.35], [3.87, 3.9, 49.86], [1.88, 1.34, 49.76], [1.88, 6.62, 49.22], [3.87, 0.7, 48.48], [3.87, 7.46, 48.45], [1.88, 4.58, 47.59], [1.88, 2.24, 47.57], [3.87, 5.44, 46.82], [3.87, 1.59, 46.28], [1.88, 8.16, 46.18], [1.87, 3.6, 44.66], [3.87, 6.15, 44.56], [3.87, 0.88, 44.01], [1.87, 6.79, 43.27], [1.88, 0.03, 43.25], [3.87, 2.91, 42.38], [3.87, 5.26, 42.36], [1.87, 2.05, 41.61], [1.87, 5.9, 41.07], [3.87, 8.45, 40.97], [3.87, 3.9, 39.45], [1.88, 1.34, 39.35], [1.88, 6.62, 38.81], [3.87, 0.7, 38.06], [3.87, 7.46, 38.04], [1.88, 4.58, 37.18], [1.88, 2.24, 37.16], [3.87, 5.46, 36.38], [3.88, 1.62, 35.96], [1.9, 8.25, 35.74], [1.95, 3.43, 34.28], [3.86, 6.17, 34.11], [3.93, 0.8, 32.38], [1.76, 6.91, 32.93], [1.85, 0.06, 32.69], [3.95, 3.09, 31.88], [3.46, 5.29, 32.04], [1.93, 3.61, 30.85]], "largest_force_eV_per_A": 0.035}, "notes_on_the_results": {"warnings": ["The joined cell has rearranged, moving an atom of Cu in BaCu₂S₂ by 1.6 Å, and another search could end elsewhere.", "Alone, the slab of BaCu₂S₂ has rearranged, moving an atom of S by 2.4 Å. Its bare levels are that slab's, and the work is measured against it."]}, "run_times": ["structure search with the learned potential PET-MAD and D3 (148 atoms): 501 s on 16 vCPUs (AMD EPYC).", "r²SCAN+rVV10 potentials and edges of a bulk crystal in our DFT code, 2 runs (8 to 20 atoms): 6 to 8 s each on 16 vCPUs (AMD EPYC).", "HSE06 band edges of a bulk crystal in our DFT code (8 atoms): 32 s on 16 vCPUs (Intel Xeon).", "HSE06 band edges of a bulk crystal in our DFT code (20 atoms): 9 s on 60 vCPUs (AMD EPYC).", "r²SCAN+rVV10 relaxation of a slab in our DFT code, 7 runs (48 to 148 atoms): 48 to 467 s each on 16 vCPUs (AMD EPYC, Intel Xeon).", "r²SCAN+rVV10 single point of a slab in our DFT code, 7 runs (48 to 148 atoms): 28 to 608 s each on 16 vCPUs (AMD EPYC, Intel Xeon)."]}